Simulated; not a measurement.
{"formula": "NiSiSb", "space_group": "P2_1/c", "property": "plasma frequency and Fermi velocity", "method": {"name": "r²SCAN", "program": "The DFT code and BoltzTraP2 26.3.1", "known_error": "In our tests on 28 metals, its plasma frequencies missed the measured ones by 13% in the median and were mostly too high, most of all in the magnets Fe and FeSn, at 1.7 and 2.6 times the measured."}, "notes": ["BoltzTraP2 interpolated the bands from 2204 irreducible k-points. The sums over the Fermi surface are at 300 K, without spin–orbit coupling. The plasma frequency is Drude's, unscreened. All electrons are taken to have one mean free path λ, which isn't calculated. Correlations that make electrons heavier are left out."], "caution": "The crystal's structure or ground state is in some doubt; see the notes after the results.", "structure": {"cell": {"a": 6.242, "b": 6.098, "c": 6.215, "beta": 119.95}, "sites": [["Ni", "4e", 0.21, 0.0116, -0.0032], ["Si", "4e", 0.1475, 0.1485, 0.3078], ["Sb", "4e", 0.3412, 0.6228, 0.1884]], "relaxed_in": "r²SCAN", "starting_structure": "a guess, made by putting other elements into a known structure and scaling its cell"}, "values": {"plasma_frequency_eV": 1.77, "rms_fermi_velocity_1e5_m_per_s": 4.27, "resistivity_times_mean_free_path_1e-16_ohm_m2": 72.2, "lowest_plasma_frequency_eV": 1.6, "highest_plasma_frequency_eV": 1.89, "resistivity_times_mean_free_path_along_best_axis_1e-16_ohm_m2": 67.0, "resistivity_times_mean_free_path_along_worst_axis_1e-16_ohm_m2": 84.5}, "ground_state": {"method": "r²SCAN", "program": "dft", "energy_above_hull_meV_per_atom": 181, "magnetic_order": "none"}, "notes_on_the_results": {"notes": ["The plasma frequency is 1.89 eV at 6° from [10−1], 1.81 along b and 1.60 at 6° from [101], with a root mean square of 1.77. On their own k-mesh, these sums have 0.11 states per eV and atom at the Fermi level.", "The resistivity times λ is 67.0 × 10⁻¹⁶ Ω m² along b, 67.7 at 2° from [10−1] and 84.5 along [101], with a harmonic mean of 72.2.", "The remaining notes are on the crystal's structure and ground state.", "Another structure of this formula, one built by analogy with a form of PtSiSb, in space group Pbca, lies 12 meV per atom below the crystal."]}, "run_times": {"this_property": ["r²SCAN single point with band energies, 8 runs (12 atoms, 240 k-points): from 13 s (bands at 126 k-points) to 46 s (bands at 1,102 k-points) on 16 vCPUs (AMD EPYC), summing to 3.5 min.", "BoltzTraP2, band interpolation and Boltzmann transport, 4 runs (12 atoms, 6 bands): from 4 s (126 irreducible k-points) to 24 s (2,204 irreducible k-points) on 4 vCPUs (AMD EPYC), summing to 38 s.", "Together these used 58 vCPU-minutes."]}}